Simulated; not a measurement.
{"reaction": "RuF5 + H → RuF4 + HF", "what": "Abstraction in the gas: H takes F from Ru.", "about": "One reaction of two uncharged molecules in the gas. The first is a precursor for atomic layer or chemical vapour deposition, a fragment of one or the product of its earlier exchanges, and the other a co-reactant, etchant, by-product or radical that it may meet. Such reactions run where doses overlap, and are only analogues of those on a surface. The reaction was listed by rule, so the same pair may react faster in another way, and its molecules may never have been made. Each is taken as a monomer, though some, such as BH3 and many of Al's, dimerise. Formulas show which atoms are joined, and no multiple bonds.", "method": {"program": "PySCF 2.15.1, in Gaussian basis sets with density fitting. Elements beyond Kr have scalar-relativistic core potentials, and lighter ones no relativity.", "search": "The learned potential OrbMol-v2 searched each molecule's shapes, conformers and spins. It sought the path from random guesses with the bonds half made, and by drawing the free molecules together, and followed each saddle down on both sides. Isomers of one complex are taken to interconvert freely.", "structures": "The lowest few forms of each molecule and the lowest path's saddles were relaxed in ωB97X-D3(BJ), in def2-TZVP with def2-SVP on C and H. So were that path's intermediates, and the reactants' complex and the deepest one where the potential binds them by over 34 kJ/mol, in one whole spin. That functional also gave the harmonic vibrations (by finite differences), the dipoles, the Mayer bond orders and the Hirshfeld charges, whose free atoms are spherical, spin-restricted Hartree–Fock ones. A structure that is marked as repeated is ωB97X-V's instead, as are its vibrations.", "energies": "Single points on those structures in def2-TZVPD, with no counterpoise correction. ωB97M-V is the main method, and each molecule has the spin that is lowest in it. Open shells are unrestricted, and so is a singlet saddle, pair's complex or molecule with a partly filled d shell, where ωB97X-D3(BJ) finds that lower. Those states were tested for stability only in that functional, from which the others start. The d⁰ molecules of Cr, Ru and Os were tested too, unless a doubt says otherwise, but are taken as open shells only where all four functionals prefer that by 8 kJ/mol or more, since exact exchange favours it. Other singlet molecules are restricted and untested. r²SCAN has no exact exchange, and usually puts barriers too low. Spin–orbit coupling is left out, but for the levels of free O, OH and halogen atoms, which are from separate first-order PBE0 runs in our DFT code.", "CCSD(T)": "On restricted Hartree–Fock orbitals with a frozen core, in def2-TZVPP, plus MP2's change on going to def2-QZVPP. It isn't extrapolated to a complete basis. Transition metals' outer s and p shells, and the d shells of Ga to Br and In to I, are correlated in these valence bases with no counterpoise correction, which overbinds their saddles and complexes (by up to 26 kJ/mol, or 39%, in a few tests in MP2).", "thermal_terms": "Ideal gases at 1 bar, of rigid rotors with unscaled harmonic vibrations, each in one conformer. The entropy of modes under about 100 cm⁻¹ is damped by Grimme's formula. All the methods share these terms.", "rates": "Transition-state theory from the free reactants over each saddle, with Eckart's tunnelling. That is in series with their meeting, as hard spheres 5 Å across, and with the products' parting, by detailed balance with such a meeting (or for a single product, with its falling apart at kT/h). They're forward rates, in the limit of high pressure, with any complex in a steady state. An error of 10 kJ/mol changes one eightfold at 300 °C. The shared entropies' error can be tenfold too, and isn't in the spread."}, "known_errors": ["Against measurements on small molecules, ωB97M-V missed three of our five marks. Its reaction enthalpies are off by 7 kJ/mol on average (8%) in 27 cases with no transition metal, which passed, and by 20 (24%) in 14 with one, which missed. Its 16 rates of abstraction are off threefold on average, which passed. Its 12 other rates are off twentyfold, and their changes between like cases by 106%, which missed. The worst are its only two of transition metals: Ti(NMe2)4 with NH3 is ten million times too slow, for no known reason, and Fe(CO)4 with H2, which changes spin, 20,000 times too fast. Its 20 activation energies are off by 7 kJ/mol (42%), which missed. In that order CCSD(T), which lacks that Ti case, is off by 6%, 16%, elevenfold, eightfold and 21%. Four more cases have no calculated rate. Nearly all the rates are of silanes and germanes, and none is of Mo, W, Ru, Rh or Ir, nor of an exchange between centres, a silylation, an addition to an oxo or a transfer of O.", "In 47 random cases with a rate, most of them small, a separate search from other random starts gave one over ten times higher in 1 (2%), by 300,000 times, and over ten times lower in 2.", "DFT refines only the potential's lowest saddle for a stage, unless that fails. "], "molecules": {"RuF5": {"spin": "quartet", "reacting_bonds": ["Ru–F 1.83 Å, order 0.89"], "charges_e": ["Ru +1.02"], "dipole_D": 0.68, "symmetry_number": 4}, "H": {"spin": "doublet", "dipole_D": 0.0, "symmetry_number": 1}, "RuF4": {"spin": "quintet", "charges_e": ["Ru +0.99"], "dipole_D": 0.0, "symmetry_number": 4}, "HF": {"spin": "singlet", "reacting_bonds": ["H–F 0.93 Å, order 0.97"], "dipole_D": 1.9, "symmetry_number": 1}}, "reaction_enthalpy_at_298_K_kJ_mol": {"ωB97M-V": -326.4, "PW6B95-D3(BJ)": -309.6, "PBE0-D3(BJ)": -304.2, "r²SCAN-D4": -263.7, "CCSD(T)": -334.6, "range": "70.9 kJ/mol, 23% of their mean size", "signs": "agree"}, "of_which_zero_point_kJ_mol": 16.6, "reaction_entropy_at_298_K_J_mol_K": 41.5, "ωB97M-V_reaction_free_energy_at_1_bar_kJ_mol": {"100 °C": -341.7, "200 °C": -345.3, "300 °C": -348.7, "400 °C": -351.8}, "paths": [{"whole_spin": "quintet", "tries": 264, "path": "The lowest found. A lower one may exist.", "stages": [{"saddle_between": "the reactants' complex and the products' complex, by descents in DFT", "imaginary_mode_cm-1": "349i", "enthalpy_over_the_free_reactants_at_298_K_kJ_mol": {"ωB97M-V": -28.9, "PW6B95-D3(BJ)": -35.1, "PBE0-D3(BJ)": -34.1, "r²SCAN-D4": -49.7, "CCSD(T)": -29.5, "range": "20.8 kJ/mol, 59% of their mean size", "signs": "agree"}, "of_which_zero_point_kJ_mol": 9.0, "entropy_at_298_K_J_mol_K": -102.2, "parting": ["Ru–F 1.88 Å, order 0.75"], "forming": ["H–F 1.86 Å, order 0.12"], "other_bonds_between_the_two": ["Ru–H 1.86 Å, order 0.45"], "charge_on_the_first_reactants_atoms_e": -0.15, "spin_on_them": 3.52, "structure_Å": "Ru 0.00 0.00 0.00; F -0.35 1.38 -1.16; F -1.46 0.28 1.04; F 1.12 1.07 0.95; F 0.60 -1.45 0.94; F -0.66 -1.18 -1.30; H 1.11 -0.63 -1.35"}], "lowest_complexes_found": [{"what": "the products' complex", "enthalpy_over_the_free_reactants_at_298_K_kJ_mol": {"ωB97M-V": -368.9, "PW6B95-D3(BJ)": -346.8, "PBE0-D3(BJ)": -340.3, "r²SCAN-D4": -307.1, "range": "61.8 kJ/mol, 18% of their mean size", "signs": "agree"}, "entropy_at_298_K_J_mol_K": -68.2, "parting": ["Ru–F 2.44 Å, order 0.19"], "forming": ["H–F 0.94 Å, order 0.92"], "charge_on_the_first_reactants_atoms_e": -0.25, "spin_on_them": 4.0}]}], "rates": {"°C": [100, 200, 300, 400], "log10_rate_constant_cm3_per_molecule_and_s": {"ωB97M-V": [-8.7, -8.8, -9.0, -9.2], "PW6B95-D3(BJ)": [-8.7, -8.7, -8.7, -8.9], "PBE0-D3(BJ)": [-8.7, -8.7, -8.8, -8.9], "r²SCAN-D4": [-8.7, -8.6, -8.6, -8.6], "CCSD(T)": [-8.7, -8.8, -9.0, -9.1], "range": [0.0, 0.2, 0.4, 0.6]}, "ωB97M-V_log10_chance_per_collision": [0.0, -0.2, -0.4, -0.7], "ωB97M-V_limited_at_300_°C_by": "a saddle", "ωB97M-V_tunnelling_factor_at_the_highest_saddle": [1.0, 1.0, 1.0, 1.0]}, "doubts": ["Some of these results are doubtful; see the notes after them."], "notes_on_the_results": {"doubts": ["Its highest saddle lies below the free reactants in electronic energy, where transition-state theory overstates the rate. No barrier was sought on the way into the complex before it."]}, "run_times": ["search over shapes, conformers and spins, with the learned potential OrbMol-v2, 3 runs (2 to 6 atoms): 12 to 35 s each on 4 vCPUs (AMD EPYC).", "ωB97X-D3(BJ) relaxations and vibrations, and single points in four functionals, in PySCF, 2 runs (5 to 6 atoms): 4,340 to 4,537 s each on 16 vCPUs (AMD EPYC, Intel Xeon).", "ωB97X-D3(BJ) relaxations and vibrations, and single points in four functionals, in PySCF, 2 runs (1 to 2 atoms): 3 to 10 s each on 4 vCPUs (AMD EPYC).", "search for a reaction's path, with the learned potential OrbMol-v2, 2 runs (7 atoms): 127 to 223 s each on 16 vCPUs (AMD EPYC, Intel Xeon).", "ωB97X-D3(BJ) saddle search and vibrations, and single points in four functionals, in PySCF (7 atoms): 897 s on 8 vCPUs (Intel Xeon).", "ωB97X-D3(BJ) relaxation of a complex, its vibrations, and single points in four functionals, in PySCF, 2 runs (7 atoms): 294 to 373 s each on 8 vCPUs (AMD EPYC, Intel Xeon).", "ωB97X-V relaxation of a complex, its vibrations, and single points in four functionals, in PySCF (7 atoms): 613 s on 32 vCPUs (AMD EPYC).", "CCSD(T) in a triple-zeta basis, and MP2 in that and a quadruple-zeta one, in PySCF, 2 runs (6 to 7 atoms): 1,750 to 3,803 s each on 16 vCPUs (AMD EPYC).", "CCSD(T) in a triple-zeta basis, and MP2 in that and a quadruple-zeta one, in PySCF, 2 runs (1 to 2 atoms): 2 to 4 s each on 4 vCPUs (AMD EPYC).", "CCSD(T) in a triple-zeta basis, and MP2 in that and a quadruple-zeta one, in PySCF (5 atoms): 1,692 s on 8 vCPUs (AMD EPYC)."]}